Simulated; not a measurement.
{"property": "segregation of a dopant, solute or vacancy to a planar fault", "host": "Nb", "host_structure": "bcc", "fault": "coherent twin boundary on (1 1 2)", "guest": "Au on a site of Nb", "series": ["Guests on sites of Nb at the coherent twin boundary on (1 1 2) in bcc Nb"], "definition": "A segregation energy is that of the cell with the guest at a site, less that with it at the reference, 8.8 Å from the fault's middle. A negative one means that the fault binds the guest. The crystal is mirrored across the boundary. As the clean fault relaxed, its two sides moved 0.5 Å sideways from the ideal structure's.", "method": "r²SCAN, with plane waves and PAW, in a fixed periodic cell of 156 sites, in which the faults lie 18 Å apart and the guest 9.3 Å from its images. The learned potential PET-MAD, which knows no charge, relaxed 15 starts, with the guest or its neighbours pushed off each site. r²SCAN relaxed every atom, from each ideal site, keeping each start's symmetry, with each grain's centre held sideways. The plane waves faded out smoothly about a cutoff of 420 eV, with Gaussian smearing of 0.2 eV, and energies are taken to zero width. It was relaxed on 4×4×1 k-points, and its energy is on 7×6×2 (generalised). The DFT code's search for lower electronic states ran on each final structure, on the coarser mesh, and included magnetic ones. PBEsol and RPBE repeated the main sites as single points on r²SCAN's structures, at 330 and 330 eV. The structures were scaled by 0.991 for PBEsol and 1.008 for RPBE, which brings the pure host to that functional's own volume. There is no spin–orbit coupling, and no vibration or temperature. Neighbours are listed out to 3.49 Å, or to 1.22 times the nearest one's distance if that is more.", "known_errors": "These segregation energies haven't been checked against measurements. Wider or longer cells, or denser k-meshes, moved the energies of ten substitutional solutes in nonmagnetic elemental metals by 0.005 eV (5%) on average, and at most by 0.02. Larger cells weren't tried in compounds. A search with three times the starts and no symmetry changed one of 13 cases drawn at random, none of them an interstitial, by over 0.01 eV. That was Ni in TiN, by 0.06, which can leave its site in several directions. A metal's expansion is an estimate, corrected by the finer mesh's stress and a guessed stiffness, and can differ by 0.05 Å from its relaxed structure's.", "segregation_energy_on_the_site_nearest_the_fault's_middle_eV": {"r2SCAN": -0.007, "PBEsol": -0.016, "RPBE": -0.023}, "agreement": "A method is within 0.01 of zero, so the sign is unsure. They span 0.016, or 104% of their mean size.", "sites": [{"height_ang": -0.68, "segregation_energy_eV": {"r2SCAN": -0.007, "PBEsol": -0.016, "RPBE": -0.023}, "r2SCAN": {"without_the_guest": {"neighbours_ang": "1 Nb at 2.805, 2 Nb at 2.842, 2 Nb at 2.861, 1 Nb at 2.908, 4 Nb at 3.060, 1 Nb at 3.242, 2 Nb at 3.380", "bader_charge_e": 0.01}, "neighbours_ang": "3 Nb at 2.855, 1 Nb at 2.881, 1 Nb at 2.907, 1 Nb at 2.925, 2 Nb at 3.044, 2 Nb at 3.062, 1 Nb at 3.196, 2 Nb at 3.364", "move_off_the_site_ang": 0.05, "bader_charge_e": -1.62, "segregation_on_the_coarser_mesh_eV": 0.013}}, {"height_ang": -2.06, "segregation_energy_eV": {"r2SCAN": 0.204, "PBEsol": 0.201, "RPBE": 0.159}, "r2SCAN": {"without_the_guest": {"neighbours_ang": "1 Nb at 2.805, 1 Nb at 2.829, 4 Nb at 2.844, 2 Nb at 2.861, 1 Nb at 3.287, 2 Nb at 3.299, 2 Nb at 3.380", "bader_charge_e": -0.03}, "neighbours_ang": "1 Nb at 2.853, 2 Nb at 2.861, 1 Nb at 2.869, 2 Nb at 2.895, 2 Nb at 2.905, 1 Nb at 3.190, 2 Nb at 3.261, 2 Nb at 3.378", "move_off_the_site_ang": 0.1, "bader_charge_e": -1.62, "segregation_on_the_coarser_mesh_eV": 0.201}}, {"height_ang": -3.38, "segregation_energy_eV": {"r2SCAN": 0.14}, "r2SCAN": {"without_the_guest": {"neighbours_ang": "2 Nb at 2.846, 1 Nb at 2.851, 2 Nb at 2.861, 2 Nb at 2.866, 1 Nb at 2.908, 1 Nb at 3.242, 2 Nb at 3.289, 2 Nb at 3.299, 1 Nb at 3.320", "bader_charge_e": 0.02}, "neighbours_ang": "3 Nb at 2.892, 3 Nb at 2.904, 1 Nb at 2.909, 1 Nb at 2.940, 1 Nb at 3.215, 2 Nb at 3.256, 2 Nb at 3.280, 1 Nb at 3.307", "move_off_the_site_ang": 0.02, "bader_charge_e": -1.64, "segregation_on_the_coarser_mesh_eV": 0.138}}, {"height_ang": -7.44, "segregation_energy_eV": {"r2SCAN": -0.025}, "r2SCAN": {"without_the_guest": {"neighbours_ang": "5 Nb at 2.859, 3 Nb at 2.866, 1 Nb at 3.295, 4 Nb at 3.304, 1 Nb at 3.319", "bader_charge_e": 0.0}, "neighbours_ang": "1 Nb at 2.895, 6 Nb at 2.902, 1 Nb at 2.910, 1 Nb at 3.279, 2 Nb at 3.284, 2 Nb at 3.291, 1 Nb at 3.299", "move_off_the_site_ang": 0.0, "bader_charge_e": -1.65, "segregation_on_the_coarser_mesh_eV": -0.024}}, {"height_ang": -8.78, "role": "the reference", "stands_at_eV": 0.0, "r2SCAN": {"without_the_guest": {"neighbours_ang": "8 Nb at 2.861, 6 Nb at 3.305", "bader_charge_e": 0.0}, "neighbours_ang": "6 Nb at 2.898, 2 Nb at 2.906, 6 Nb at 3.287", "move_off_the_site_ang": 0.0, "bader_charge_e": -1.65}}], "relaxation_volume_at_the_reference_from_the_cell's_pressure_r2SCAN_ang3": -2.1, "clean_fault_r2SCAN": {"energy_mJ_per_m2": 239, "expansion_along_the_normal_ang": 0.03, "volume_for_each_site_ang3": 18.06}, "perfect_crystal_r2SCAN": {"space_group": "Im-3m (229)", "unstrained_cell_to_which_the_indices_refer": {"a_ang": 3.304, "b_ang": 3.304, "c_ang": 3.304, "alpha": 90.0, "beta": 90.0, "gamma": 90.0}, "bulk_modulus_at_fixed_shape_and_sites_GPa": 174}, "structures_r2SCAN": {"about": "The atoms are those nearest the guest, in Å from it, with z along the fault's normal.", "cell_ang": [[0.0, -9.344, 0.0], [8.583, 4.672, 0.0], [0.0, 0.0, 35.13]], "at_a_height_of_-0.68_ang": ["Au 0.000 0.000 0.000", "Nb 0.857 -2.360 -1.357", "Nb 0.857 2.360 -1.357", "Nb -0.594 0.000 2.795", "Nb -1.081 0.000 -2.671", "Nb -2.907 0.000 0.038", "Nb 2.924 0.000 0.084", "Nb 1.433 -2.295 1.396", "Nb 1.433 2.295 1.396", "Nb -1.437 2.305 1.414", "Nb -1.437 -2.305 1.414", "Nb 1.811 0.000 -2.634", "Nb -2.008 2.346 -1.333", "Nb -2.008 -2.346 -1.333", "Nb 2.300 0.000 2.833", "Nb -3.452 0.000 2.790", "Nb 3.708 -2.328 -1.313", "Nb 3.708 2.328 -1.313", "Nb -0.097 -2.332 -3.991", "Nb -0.097 2.332 -3.991", "Nb 0.028 4.672 0.062", "Nb 0.348 -2.322 4.098", "Nb 0.348 2.322 4.098", "Nb -3.922 0.000 -2.651", "Nb -4.283 2.333 1.417", "Nb -4.283 -2.333 1.417"], "at_the_reference": ["Au 0.000 0.000 0.000", "Nb 0.963 0.000 2.732", "Nb -0.963 0.000 -2.732", "Nb 0.964 -2.368 -1.366", "Nb -0.964 2.368 1.366", "Nb 0.964 2.368 -1.366", "Nb -0.964 -2.368 1.366", "Nb 2.906 0.000 -0.001", "Nb -2.906 0.000 0.001", "Nb 1.898 0.000 -2.682", "Nb -1.898 0.000 2.682", "Nb 1.903 -2.325 1.336", "Nb -1.903 2.325 -1.336", "Nb 1.903 2.325 1.336", "Nb -1.903 -2.325 -1.336", "Nb 3.810 0.000 2.691", "Nb -3.810 0.000 -2.691", "Nb 0.006 -2.335 4.043", "Nb -0.006 -2.335 -4.043", "Nb 0.006 2.335 4.043", "Nb -0.006 2.335 -4.043", "Nb 0.000 4.672 0.000", "Nb -3.819 2.337 1.337", "Nb 3.819 -2.337 -1.337", "Nb -3.819 -2.337 1.337", "Nb 3.819 2.337 -1.337"]}, "run_times": ["r²SCAN relaxation of the perfect crystal, in the DFT code (1 atoms): 10 s on 8 vCPUs (AMD EPYC).", "a search of a boundary's structures on the learned potential PET-MAD (26 atoms): 52 s on 16 vCPUs (AMD EPYC).", "r²SCAN relaxation of a fault, with single points of it and of the perfect crystal, in the DFT code (26 atoms): 2,596 s on 16 vCPUs (Intel Xeon).", "a search of a guest's sites and forms on the learned potential PET-MAD (156 atoms): 41 s on 16 vCPUs (Intel Xeon).", "r²SCAN runs of the wide cell without a guest, in the DFT code, 2 runs (156 atoms): 298 to 1,792 s each on 16 vCPUs (AMD EPYC 9755, Intel Xeon 6975P-C).", "r²SCAN relaxation and single point of a guest at one site, in the DFT code, 5 runs (156 atoms): 66 to 92 s each on one H100.", "PBEsol search for the perfect crystal's volume, in the DFT code (1 atoms): 4 s on 8 vCPUs (AMD EPYC).", "PBEsol single points on r²SCAN's structures, in the DFT code, 3 runs (156 atoms): 744 to 1,161 s each on 16 vCPUs (AMD EPYC, AMD EPYC 9755).", "RPBE search for the perfect crystal's volume, in the DFT code (1 atoms): 4 s on 8 vCPUs (AMD EPYC).", "RPBE single points on r²SCAN's structures, in the DFT code, 3 runs (156 atoms): 736 to 1,787 s each on 16 vCPUs (AMD EPYC, Intel Xeon)."]}